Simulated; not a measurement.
{"series": "Vacancies, alone or with a guest, diffusing along the coincidence interface of C54 TiSi2(001) with Ti-terminated TiN(111)", "what_changes": "the moving element", "about": "These values are gathered from the members' own records, and the series may have further members that aren't given here. A pair of members is compared in the methods that have both. The methods disagree on it if two put it in opposite orders, each by more than any stated margin, and it's otherwise too close to tell if one is within that margin. Signs are counted likewise. A percentage is null where the mean size is within the margin. Agreement between methods doesn't show that they're right.", "quantities": [{"quantity": "migration barrier in the easiest direction, in eV", "methods_and_checks": ["r²SCAN forms and saddles in the DFT code, from a learned potential's search, with the other methods as single points on those structures, scaled to their own lattices. They're at 0 K, with one defect in a small periodic cell. Each migration barrier counts from the lowest state in its own cell, so an interface that binds the mover can have a higher one than the crystal and still carry more. A migration barrier leaves out the cost of forming the defect. Antisites weren't sought beside a guest, while one of the host's own defects stands for any small group that was found with that atom less or more. Guests weren't tried inside the liner or cap. This sort missed its lab check, of activation energies along wires' interfaces. Differences between liners or caps were off by 0.39 eV, or 128% of their measured size. Real liners and caps are often amorphous, and ours are crystals."], "members": [{"member": "B in place of Si, with one Si vacancy", "note": "For B in place of Si, with one Si vacancy, at the interface: its route along [110] passes a form with an atom on another element's site, and such routes weren't sought systematically. For B in place of Si, with one Si vacancy, at the interface: in r²SCAN and RPBE, the cell without the defect is magnetic, which may be an artefact. For B in place of Si, with one Si vacancy, at the interface: the final single point at its lowest form is magnetic, which lowers it by 0.15 eV in r²SCAN, and it wasn't relaxed in that state. For B in place of Si, with one Si vacancy, at the interface: the final single point at its highest point along [110] is magnetic, which lowers it by 0.14 eV in r²SCAN, and it wasn't relaxed in that state. At the interface a lone Si vacancy's lowest form has antisites in r²SCAN. Those weren't sought systematically beside the guest, so the pair may be only metastable, and its values don't compare with that vacancy's.", "r²SCAN": 2.43, "PBEsol": 2.39, "RPBE": 2.2}, {"member": "C in place of Si, with one Si vacancy", "note": "For C in place of Si, with one Si vacancy, at the interface: in r²SCAN and RPBE, the cell without the defect is magnetic, which may be an artefact. For C in place of Si, with one Si vacancy, at the interface: the final single point at its lowest form is magnetic, which lowers it by 0.14 eV in r²SCAN, and it wasn't relaxed in that state. For C in place of Si, with one Si vacancy, at the interface: the final single point at its highest point along [110] is magnetic, which lowers it by 0.23 eV in r²SCAN and 0.05 eV in RPBE, and it wasn't relaxed in that state. At the interface a lone Si vacancy's lowest form has antisites in r²SCAN. Those weren't sought systematically beside the guest, so the pair may be only metastable, and its values don't compare with that vacancy's.", "r²SCAN": 3.55, "PBEsol": 3.49, "RPBE": 3.31}, {"member": "the Si vacancy", "note": "At the interface its lowest form is Ti on Si and an empty site of Si, which in r²SCAN is 0.51 eV under the lowest listed one with no antisite. For the Si vacancy, at the interface: in r²SCAN and RPBE, the cell without the defect is magnetic, which may be an artefact. For the Si vacancy, at the interface: the final single point at its lowest form is magnetic, which lowers it by 0.17 eV in r²SCAN, and it wasn't relaxed in that state. For the Si vacancy, at the interface: the final single point at its highest point along [110] is magnetic, which lowers it by 0.20 eV in r²SCAN, and it wasn't relaxed in that state.", "r²SCAN": 1.2, "PBEsol": 0.97, "RPBE": 1.02}, {"member": "S in place of Si, with one Si vacancy", "note": "For S in place of Si, with one Si vacancy, at the interface: in r²SCAN and RPBE, the cell without the defect is magnetic, which may be an artefact. For S in place of Si, with one Si vacancy, at the interface: the final single point at its lowest form is magnetic, which lowers it by 0.14 eV in r²SCAN, and it wasn't relaxed in that state. For S in place of Si, with one Si vacancy, at the interface: the final single point at its highest point along [110] is magnetic, which lowers it by 0.25 eV in r²SCAN, and it wasn't relaxed in that state. At the interface a lone Si vacancy's lowest form has antisites in r²SCAN. Those weren't sought systematically beside the guest, so the pair may be only metastable, and its values don't compare with that vacancy's.", "r²SCAN": 3.4, "PBEsol": 3.33, "RPBE": 3.11}, {"member": "Cl in place of Si, with one Si vacancy", "note": "For Cl in place of Si, with one Si vacancy, at the interface: in r²SCAN and RPBE, the cell without the defect is magnetic, which may be an artefact. For Cl in place of Si, with one Si vacancy, at the interface: the final single point at its lowest form is magnetic, which lowers it by 0.14 eV in r²SCAN, and it wasn't relaxed in that state. For Cl in place of Si, with one Si vacancy, at the interface: the final single point at its highest point along [110] is magnetic, which lowers it by 0.25 eV in r²SCAN and 0.06 eV in RPBE, and it wasn't relaxed in that state. At the interface a lone Si vacancy's lowest form has antisites in r²SCAN. Those weren't sought systematically beside the guest, so the pair may be only metastable, and its values don't compare with that vacancy's.", "r²SCAN": 3.29, "PBEsol": 3.4, "RPBE": 2.97}, {"member": "As in place of Si, with one Si vacancy", "note": "For As in place of Si, with one Si vacancy, at the interface: in r²SCAN and RPBE, the cell without the defect is magnetic, which may be an artefact. For As in place of Si, with one Si vacancy, at the interface: the final single point at its lowest form is magnetic, which lowers it by 0.14 eV in r²SCAN, and it wasn't relaxed in that state. For As in place of Si, with one Si vacancy, at the interface: the final single point at its highest point along [110] is magnetic, which lowers it by 0.26 eV in r²SCAN, and it wasn't relaxed in that state. At the interface a lone Si vacancy's lowest form has antisites in r²SCAN. Those weren't sought systematically beside the guest, so the pair may be only metastable, and its values don't compare with that vacancy's.", "r²SCAN": 2.39, "PBEsol": 2.23, "RPBE": 2.14}, {"member": "Sb in place of Si, with one Si vacancy", "note": "For Sb in place of Si, with one Si vacancy, at the interface: in r²SCAN and RPBE, the cell without the defect is magnetic, which may be an artefact. For Sb in place of Si, with one Si vacancy, at the interface: the final single point at its lowest form is magnetic, which lowers it by 0.15 eV in r²SCAN, and it wasn't relaxed in that state. For Sb in place of Si, with one Si vacancy, at the interface: the final single point at its highest point along [110] is magnetic, which lowers it by 0.16 eV in r²SCAN, and it wasn't relaxed in that state. At the interface a lone Si vacancy's lowest form has antisites in r²SCAN. Those weren't sought systematically beside the guest, so the pair may be only metastable, and its values don't compare with that vacancy's.", "r²SCAN": 2.23, "PBEsol": 1.9, "RPBE": 1.96}], "agreement": {"margin": 0.05, "all methods": {"on_each_member's_sign": {"agree": 7, "disagree": 0}, "on_each_pair's_order": {"agree": 19, "disagree": 1, "too_close_to_tell": 1}}, "PBEsol against r²SCAN": {"on_each_member's_sign": {"agree": 7, "disagree": 0}, "on_each_pair's_order": {"agree": 19, "disagree": 1, "too_close_to_tell": 1}, "mean_difference": -0.111, "mean_absolute_difference_as_percent_of_the_mean_size": 5.4, "mean_absolute_difference_in_changes_between_members_as_percent_of_their_mean_size": 17.5}, "RPBE against r²SCAN": {"on_each_member's_sign": {"agree": 7, "disagree": 0}, "on_each_pair's_order": {"agree": 20, "disagree": 0, "too_close_to_tell": 1}, "mean_difference": -0.254, "mean_absolute_difference_as_percent_of_the_mean_size": 9.6, "mean_absolute_difference_in_changes_between_members_as_percent_of_their_mean_size": 5.5}}}, {"quantity": "segregation energy of the lowest state, in eV (negative where it's bound)", "methods_and_checks": ["r²SCAN forms and saddles in the DFT code, from a learned potential's search, with the other methods as single points on those structures, scaled to their own lattices. They're at 0 K, with one defect in a small periodic cell. Each migration barrier counts from the lowest state in its own cell, so an interface that binds the mover can have a higher one than the crystal and still carry more. A migration barrier leaves out the cost of forming the defect. Antisites weren't sought beside a guest, while one of the host's own defects stands for any small group that was found with that atom less or more. Guests weren't tried inside the liner or cap. This sort missed its lab check, of activation energies along wires' interfaces. Differences between liners or caps were off by 0.39 eV, or 128% of their measured size. Real liners and caps are often amorphous, and ours are crystals. "], "members": [{"member": "B in place of Si, with one Si vacancy", "note": "For B in place of Si, with one Si vacancy, at the interface: its route along [110] passes a form with an atom on another element's site, and such routes weren't sought systematically. For B in place of Si, with one Si vacancy, at the interface: in r²SCAN and RPBE, the cell without the defect is magnetic, which may be an artefact. For B in place of Si, with one Si vacancy, at the interface: the final single point at its lowest form is magnetic, which lowers it by 0.15 eV in r²SCAN, and it wasn't relaxed in that state. For B in place of Si, with one Si vacancy, at the interface: the final single point at its highest point along [110] is magnetic, which lowers it by 0.14 eV in r²SCAN, and it wasn't relaxed in that state. At the interface a lone Si vacancy's lowest form has antisites in r²SCAN. Those weren't sought systematically beside the guest, so the pair may be only metastable, and its values don't compare with that vacancy's.", "r²SCAN": -2.41, "PBEsol": -2.27, "RPBE": -2.16}, {"member": "C in place of Si, with one Si vacancy", "note": "For C in place of Si, with one Si vacancy, at the interface: in r²SCAN and RPBE, the cell without the defect is magnetic, which may be an artefact. For C in place of Si, with one Si vacancy, at the interface: the final single point at its lowest form is magnetic, which lowers it by 0.14 eV in r²SCAN, and it wasn't relaxed in that state. For C in place of Si, with one Si vacancy, at the interface: the final single point at its highest point along [110] is magnetic, which lowers it by 0.23 eV in r²SCAN and 0.05 eV in RPBE, and it wasn't relaxed in that state. At the interface a lone Si vacancy's lowest form has antisites in r²SCAN. Those weren't sought systematically beside the guest, so the pair may be only metastable, and its values don't compare with that vacancy's.", "r²SCAN": -3.72, "PBEsol": -3.69, "RPBE": -3.49}, {"member": "the Si vacancy", "note": "At the interface its lowest form is Ti on Si and an empty site of Si, which in r²SCAN is 0.51 eV under the lowest listed one with no antisite. For the Si vacancy, at the interface: in r²SCAN and RPBE, the cell without the defect is magnetic, which may be an artefact. For the Si vacancy, at the interface: the final single point at its lowest form is magnetic, which lowers it by 0.17 eV in r²SCAN, and it wasn't relaxed in that state. For the Si vacancy, at the interface: the final single point at its highest point along [110] is magnetic, which lowers it by 0.20 eV in r²SCAN, and it wasn't relaxed in that state.", "r²SCAN": -1.85, "PBEsol": -1.63, "RPBE": -1.6}, {"member": "S in place of Si, with one Si vacancy", "note": "For S in place of Si, with one Si vacancy, at the interface: in r²SCAN and RPBE, the cell without the defect is magnetic, which may be an artefact. For S in place of Si, with one Si vacancy, at the interface: the final single point at its lowest form is magnetic, which lowers it by 0.14 eV in r²SCAN, and it wasn't relaxed in that state. For S in place of Si, with one Si vacancy, at the interface: the final single point at its highest point along [110] is magnetic, which lowers it by 0.25 eV in r²SCAN, and it wasn't relaxed in that state. At the interface a lone Si vacancy's lowest form has antisites in r²SCAN. Those weren't sought systematically beside the guest, so the pair may be only metastable, and its values don't compare with that vacancy's.", "r²SCAN": -2.69, "PBEsol": -2.52, "RPBE": -2.44}, {"member": "Cl in place of Si, with one Si vacancy", "note": "For Cl in place of Si, with one Si vacancy, at the interface: in r²SCAN and RPBE, the cell without the defect is magnetic, which may be an artefact. For Cl in place of Si, with one Si vacancy, at the interface: the final single point at its lowest form is magnetic, which lowers it by 0.14 eV in r²SCAN, and it wasn't relaxed in that state. For Cl in place of Si, with one Si vacancy, at the interface: the final single point at its highest point along [110] is magnetic, which lowers it by 0.25 eV in r²SCAN and 0.06 eV in RPBE, and it wasn't relaxed in that state. At the interface a lone Si vacancy's lowest form has antisites in r²SCAN. Those weren't sought systematically beside the guest, so the pair may be only metastable, and its values don't compare with that vacancy's.", "r²SCAN": -2.65, "PBEsol": -2.54, "RPBE": -2.37}, {"member": "As in place of Si, with one Si vacancy", "note": "For As in place of Si, with one Si vacancy, at the interface: in r²SCAN and RPBE, the cell without the defect is magnetic, which may be an artefact. For As in place of Si, with one Si vacancy, at the interface: the final single point at its lowest form is magnetic, which lowers it by 0.14 eV in r²SCAN, and it wasn't relaxed in that state. For As in place of Si, with one Si vacancy, at the interface: the final single point at its highest point along [110] is magnetic, which lowers it by 0.26 eV in r²SCAN, and it wasn't relaxed in that state. At the interface a lone Si vacancy's lowest form has antisites in r²SCAN. Those weren't sought systematically beside the guest, so the pair may be only metastable, and its values don't compare with that vacancy's.", "r²SCAN": -1.65, "PBEsol": -1.58, "RPBE": -1.49}, {"member": "Sb in place of Si, with one Si vacancy", "note": "For Sb in place of Si, with one Si vacancy, at the interface: in r²SCAN and RPBE, the cell without the defect is magnetic, which may be an artefact. For Sb in place of Si, with one Si vacancy, at the interface: the final single point at its lowest form is magnetic, which lowers it by 0.15 eV in r²SCAN, and it wasn't relaxed in that state. For Sb in place of Si, with one Si vacancy, at the interface: the final single point at its highest point along [110] is magnetic, which lowers it by 0.16 eV in r²SCAN, and it wasn't relaxed in that state. At the interface a lone Si vacancy's lowest form has antisites in r²SCAN. Those weren't sought systematically beside the guest, so the pair may be only metastable, and its values don't compare with that vacancy's.", "r²SCAN": -1.79, "PBEsol": -1.3, "RPBE": -1.47}], "agreement": {"margin": 0.05, "all methods": {"on_each_member's_sign": {"agree": 7, "disagree": 0}, "on_each_pair's_order": {"agree": 18, "disagree": 1, "too_close_to_tell": 2}}, "PBEsol against r²SCAN": {"on_each_member's_sign": {"agree": 7, "disagree": 0}, "on_each_pair's_order": {"agree": 18, "disagree": 1, "too_close_to_tell": 2}, "mean_difference": 0.176, "mean_absolute_difference_as_percent_of_the_mean_size": 7.3, "mean_absolute_difference_in_changes_between_members_as_percent_of_their_mean_size": 19.8}, "RPBE against r²SCAN": {"on_each_member's_sign": {"agree": 7, "disagree": 0}, "on_each_pair's_order": {"agree": 19, "disagree": 0, "too_close_to_tell": 2}, "mean_difference": 0.249, "mean_absolute_difference_as_percent_of_the_mean_size": 10.4, "mean_absolute_difference_in_changes_between_members_as_percent_of_their_mean_size": 6.6}}}, {"quantity": "migration barrier in the easiest direction less the perfect crystal's, in eV", "methods_and_checks": ["r²SCAN forms and saddles in the DFT code, from a learned potential's search, with the other methods as single points on those structures, scaled to their own lattices. They're at 0 K, with one defect in a small periodic cell. Each migration barrier counts from the lowest state in its own cell, so an interface that binds the mover can have a higher one than the crystal and still carry more. A migration barrier leaves out the cost of forming the defect. Antisites weren't sought beside a guest, while one of the host's own defects stands for any small group that was found with that atom less or more. Guests weren't tried inside the liner or cap. This sort missed its lab check, of activation energies along wires' interfaces. Differences between liners or caps were off by 0.39 eV, or 128% of their measured size. Real liners and caps are often amorphous, and ours are crystals."], "members": [{"member": "B in place of Si, with one Si vacancy", "note": "For B in place of Si, with one Si vacancy, at the interface: its route along [110] passes a form with an atom on another element's site, and such routes weren't sought systematically. For B in place of Si, with one Si vacancy, at the interface: in r²SCAN and RPBE, the cell without the defect is magnetic, which may be an artefact. For B in place of Si, with one Si vacancy, at the interface: the final single point at its lowest form is magnetic, which lowers it by 0.15 eV in r²SCAN, and it wasn't relaxed in that state. For B in place of Si, with one Si vacancy, at the interface: the final single point at its highest point along [110] is magnetic, which lowers it by 0.14 eV in r²SCAN, and it wasn't relaxed in that state. At the interface a lone Si vacancy's lowest form has antisites in r²SCAN. Those weren't sought systematically beside the guest, so the pair may be only metastable, and its values don't compare with that vacancy's.", "r²SCAN": 1.47, "PBEsol": 1.42, "RPBE": 1.33}, {"member": "C in place of Si, with one Si vacancy", "note": "For C in place of Si, with one Si vacancy, at the interface: in r²SCAN and RPBE, the cell without the defect is magnetic, which may be an artefact. For C in place of Si, with one Si vacancy, at the interface: the final single point at its lowest form is magnetic, which lowers it by 0.14 eV in r²SCAN, and it wasn't relaxed in that state. For C in place of Si, with one Si vacancy, at the interface: the final single point at its highest point along [110] is magnetic, which lowers it by 0.23 eV in r²SCAN and 0.05 eV in RPBE, and it wasn't relaxed in that state. At the interface a lone Si vacancy's lowest form has antisites in r²SCAN. Those weren't sought systematically beside the guest, so the pair may be only metastable, and its values don't compare with that vacancy's.", "r²SCAN": 2.22, "PBEsol": 2.26, "RPBE": 2.2}, {"member": "the Si vacancy", "note": "At the interface its lowest form is Ti on Si and an empty site of Si, which in r²SCAN is 0.51 eV under the lowest listed one with no antisite. For the Si vacancy, at the interface: in r²SCAN and RPBE, the cell without the defect is magnetic, which may be an artefact. For the Si vacancy, at the interface: the final single point at its lowest form is magnetic, which lowers it by 0.17 eV in r²SCAN, and it wasn't relaxed in that state. For the Si vacancy, at the interface: the final single point at its highest point along [110] is magnetic, which lowers it by 0.20 eV in r²SCAN, and it wasn't relaxed in that state.", "r²SCAN": 0.81, "PBEsol": 0.49, "RPBE": 0.62}, {"member": "S in place of Si, with one Si vacancy", "note": "For S in place of Si, with one Si vacancy, at the interface: in r²SCAN and RPBE, the cell without the defect is magnetic, which may be an artefact. For S in place of Si, with one Si vacancy, at the interface: the final single point at its lowest form is magnetic, which lowers it by 0.14 eV in r²SCAN, and it wasn't relaxed in that state. For S in place of Si, with one Si vacancy, at the interface: the final single point at its highest point along [110] is magnetic, which lowers it by 0.25 eV in r²SCAN, and it wasn't relaxed in that state. At the interface a lone Si vacancy's lowest form has antisites in r²SCAN. Those weren't sought systematically beside the guest, so the pair may be only metastable, and its values don't compare with that vacancy's.", "r²SCAN": 2.51, "PBEsol": 2.35, "RPBE": 2.23}, {"member": "Cl in place of Si, with one Si vacancy", "note": "For Cl in place of Si, with one Si vacancy, at the interface: in r²SCAN and RPBE, the cell without the defect is magnetic, which may be an artefact. For Cl in place of Si, with one Si vacancy, at the interface: the final single point at its lowest form is magnetic, which lowers it by 0.14 eV in r²SCAN, and it wasn't relaxed in that state. For Cl in place of Si, with one Si vacancy, at the interface: the final single point at its highest point along [110] is magnetic, which lowers it by 0.25 eV in r²SCAN and 0.06 eV in RPBE, and it wasn't relaxed in that state. At the interface a lone Si vacancy's lowest form has antisites in r²SCAN. Those weren't sought systematically beside the guest, so the pair may be only metastable, and its values don't compare with that vacancy's.", "r²SCAN": 2.13, "PBEsol": 2.21, "RPBE": 1.84}, {"member": "As in place of Si, with one Si vacancy", "note": "For As in place of Si, with one Si vacancy, at the interface: in r²SCAN and RPBE, the cell without the defect is magnetic, which may be an artefact. For As in place of Si, with one Si vacancy, at the interface: the final single point at its lowest form is magnetic, which lowers it by 0.14 eV in r²SCAN, and it wasn't relaxed in that state. For As in place of Si, with one Si vacancy, at the interface: the final single point at its highest point along [110] is magnetic, which lowers it by 0.26 eV in r²SCAN, and it wasn't relaxed in that state. At the interface a lone Si vacancy's lowest form has antisites in r²SCAN. Those weren't sought systematically beside the guest, so the pair may be only metastable, and its values don't compare with that vacancy's.", "r²SCAN": 1.69, "PBEsol": 1.45, "RPBE": 1.44}, {"member": "Sb in place of Si, with one Si vacancy", "note": "For Sb in place of Si, with one Si vacancy, at the interface: in r²SCAN and RPBE, the cell without the defect is magnetic, which may be an artefact. For Sb in place of Si, with one Si vacancy, at the interface: the final single point at its lowest form is magnetic, which lowers it by 0.15 eV in r²SCAN, and it wasn't relaxed in that state. For Sb in place of Si, with one Si vacancy, at the interface: the final single point at its highest point along [110] is magnetic, which lowers it by 0.16 eV in r²SCAN, and it wasn't relaxed in that state. At the interface a lone Si vacancy's lowest form has antisites in r²SCAN. Those weren't sought systematically beside the guest, so the pair may be only metastable, and its values don't compare with that vacancy's.", "r²SCAN": 1.34, "PBEsol": 0.9, "RPBE": 1.05}], "agreement": {"margin": 0.05, "all methods": {"on_each_member's_sign": {"agree": 7, "disagree": 0}, "on_each_pair's_order": {"agree": 18, "disagree": 0, "too_close_to_tell": 3}}, "PBEsol against r²SCAN": {"on_each_member's_sign": {"agree": 7, "disagree": 0}, "on_each_pair's_order": {"agree": 19, "disagree": 0, "too_close_to_tell": 2}, "mean_difference": -0.156, "mean_absolute_difference_as_percent_of_the_mean_size": 10.9, "mean_absolute_difference_in_changes_between_members_as_percent_of_their_mean_size": 32.8}, "RPBE against r²SCAN": {"on_each_member's_sign": {"agree": 7, "disagree": 0}, "on_each_pair's_order": {"agree": 20, "disagree": 0, "too_close_to_tell": 1}, "mean_difference": -0.209, "mean_absolute_difference_as_percent_of_the_mean_size": 12.0, "mean_absolute_difference_in_changes_between_members_as_percent_of_their_mean_size": 16.0}}}, {"quantity": "activation energy of that mover's dilute flux in the easiest direction less the perfect crystal's, in eV (with the segregation energy counted)", "methods_and_checks": ["r²SCAN forms and saddles in the DFT code, from a learned potential's search, with the other methods as single points on those structures, scaled to their own lattices. They're at 0 K, with one defect in a small periodic cell. Each migration barrier counts from the lowest state in its own cell, so an interface that binds the mover can have a higher one than the crystal and still carry more. A migration barrier leaves out the cost of forming the defect. Antisites weren't sought beside a guest, while one of the host's own defects stands for any small group that was found with that atom less or more. Guests weren't tried inside the liner or cap. This sort missed its lab check, of activation energies along wires' interfaces. Differences between liners or caps were off by 0.39 eV, or 128% of their measured size. Real liners and caps are often amorphous, and ours are crystals. "], "members": [{"member": "B in place of Si, with one Si vacancy", "note": "For B in place of Si, with one Si vacancy, at the interface: its route along [110] passes a form with an atom on another element's site, and such routes weren't sought systematically. For B in place of Si, with one Si vacancy, at the interface: in r²SCAN and RPBE, the cell without the defect is magnetic, which may be an artefact. For B in place of Si, with one Si vacancy, at the interface: the final single point at its lowest form is magnetic, which lowers it by 0.15 eV in r²SCAN, and it wasn't relaxed in that state. For B in place of Si, with one Si vacancy, at the interface: the final single point at its highest point along [110] is magnetic, which lowers it by 0.14 eV in r²SCAN, and it wasn't relaxed in that state. At the interface a lone Si vacancy's lowest form has antisites in r²SCAN. Those weren't sought systematically beside the guest, so the pair may be only metastable, and its values don't compare with that vacancy's.", "r²SCAN": -0.95, "PBEsol": -0.84, "RPBE": -0.83}, {"member": "C in place of Si, with one Si vacancy", "note": "For C in place of Si, with one Si vacancy, at the interface: in r²SCAN and RPBE, the cell without the defect is magnetic, which may be an artefact. For C in place of Si, with one Si vacancy, at the interface: the final single point at its lowest form is magnetic, which lowers it by 0.14 eV in r²SCAN, and it wasn't relaxed in that state. For C in place of Si, with one Si vacancy, at the interface: the final single point at its highest point along [110] is magnetic, which lowers it by 0.23 eV in r²SCAN and 0.05 eV in RPBE, and it wasn't relaxed in that state. At the interface a lone Si vacancy's lowest form has antisites in r²SCAN. Those weren't sought systematically beside the guest, so the pair may be only metastable, and its values don't compare with that vacancy's.", "r²SCAN": -1.5, "PBEsol": -1.43, "RPBE": -1.29}, {"member": "the Si vacancy", "note": "At the interface its lowest form is Ti on Si and an empty site of Si, which in r²SCAN is 0.51 eV under the lowest listed one with no antisite. For the Si vacancy, at the interface: in r²SCAN and RPBE, the cell without the defect is magnetic, which may be an artefact. For the Si vacancy, at the interface: the final single point at its lowest form is magnetic, which lowers it by 0.17 eV in r²SCAN, and it wasn't relaxed in that state. For the Si vacancy, at the interface: the final single point at its highest point along [110] is magnetic, which lowers it by 0.20 eV in r²SCAN, and it wasn't relaxed in that state.", "r²SCAN": -1.04, "PBEsol": -1.14, "RPBE": -0.98}, {"member": "S in place of Si, with one Si vacancy", "note": "For S in place of Si, with one Si vacancy, at the interface: in r²SCAN and RPBE, the cell without the defect is magnetic, which may be an artefact. For S in place of Si, with one Si vacancy, at the interface: the final single point at its lowest form is magnetic, which lowers it by 0.14 eV in r²SCAN, and it wasn't relaxed in that state. For S in place of Si, with one Si vacancy, at the interface: the final single point at its highest point along [110] is magnetic, which lowers it by 0.25 eV in r²SCAN, and it wasn't relaxed in that state. At the interface a lone Si vacancy's lowest form has antisites in r²SCAN. Those weren't sought systematically beside the guest, so the pair may be only metastable, and its values don't compare with that vacancy's.", "r²SCAN": -0.18, "PBEsol": -0.17, "RPBE": -0.21}, {"member": "Cl in place of Si, with one Si vacancy", "note": "For Cl in place of Si, with one Si vacancy, at the interface: in r²SCAN and RPBE, the cell without the defect is magnetic, which may be an artefact. For Cl in place of Si, with one Si vacancy, at the interface: the final single point at its lowest form is magnetic, which lowers it by 0.14 eV in r²SCAN, and it wasn't relaxed in that state. For Cl in place of Si, with one Si vacancy, at the interface: the final single point at its highest point along [110] is magnetic, which lowers it by 0.25 eV in r²SCAN and 0.06 eV in RPBE, and it wasn't relaxed in that state. At the interface a lone Si vacancy's lowest form has antisites in r²SCAN. Those weren't sought systematically beside the guest, so the pair may be only metastable, and its values don't compare with that vacancy's.", "r²SCAN": -0.52, "PBEsol": -0.33, "RPBE": -0.52}, {"member": "As in place of Si, with one Si vacancy", "note": "For As in place of Si, with one Si vacancy, at the interface: in r²SCAN and RPBE, the cell without the defect is magnetic, which may be an artefact. For As in place of Si, with one Si vacancy, at the interface: the final single point at its lowest form is magnetic, which lowers it by 0.14 eV in r²SCAN, and it wasn't relaxed in that state. For As in place of Si, with one Si vacancy, at the interface: the final single point at its highest point along [110] is magnetic, which lowers it by 0.26 eV in r²SCAN, and it wasn't relaxed in that state. At the interface a lone Si vacancy's lowest form has antisites in r²SCAN. Those weren't sought systematically beside the guest, so the pair may be only metastable, and its values don't compare with that vacancy's.", "PBEsol": -0.13, "RPBE": -0.05}, {"member": "Sb in place of Si, with one Si vacancy", "note": "For Sb in place of Si, with one Si vacancy, at the interface: in r²SCAN and RPBE, the cell without the defect is magnetic, which may be an artefact. For Sb in place of Si, with one Si vacancy, at the interface: the final single point at its lowest form is magnetic, which lowers it by 0.15 eV in r²SCAN, and it wasn't relaxed in that state. For Sb in place of Si, with one Si vacancy, at the interface: the final single point at its highest point along [110] is magnetic, which lowers it by 0.16 eV in r²SCAN, and it wasn't relaxed in that state. At the interface a lone Si vacancy's lowest form has antisites in r²SCAN. Those weren't sought systematically beside the guest, so the pair may be only metastable, and its values don't compare with that vacancy's.", "r²SCAN": -0.45, "PBEsol": -0.4, "RPBE": -0.41}]}]}